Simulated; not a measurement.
{"series": "ScAl (CsCl type) with any excess held in solution", "what_changes": "the composition", "about": "These values are gathered from the members' own records, and the series may have further members that aren't given here. A pair of members is compared in the methods that have both. The methods disagree on it if two put it in opposite orders, each by more than any stated margin, and it's otherwise too close to tell if one is within that margin. Signs are counted likewise. A percentage is null where the mean size is within the margin. Agreement between methods doesn't show that they're right.", "quantities": [{"quantity": "the activation energy for carrying Al through the bulk, in the direction where it's least, in eV", "methods_and_checks": ["Plane-wave DFT, on the structures of each member's meta-GGA, which began from a learned potential's search. PBEsol and RPBE are single points. An activation energy is the slope of the net transport's Arrhenius plot at 300 °C, with dilute defects in equilibrium, and includes their formation. In a compound a tracer's can be lower. This method missed its lab check. The main method differed from the measured values of 12 energies of vacancies' formation and migration by 12% on average; 5 elements' activation energies of self-diffusion by 3% on average; 5 elements' diffusion coefficients at high temperatures by a factor of 6.9 on average (all too low); 7 tracers' activation energies in compounds by 27% on average (5 too high); and 4 tracers' diffusion coefficients in compounds by a factor of 110 on average (all too low). Those are in Al, Co, Cu, Mo, MoSi2, Ni2Si, Ni3Al, NiAl, TiAl and W, and we found no firm value for Ru, Rh or Ir. Only the compounds' tracers were outside our limits. Compounds were taken as exactly stoichiometric, though a slight excess of one element can move their energies by more than these misses."], "members": [{"member": "0.2 at.% more Sc", "r²SCAN": 2.47, "PBEsol": 2.49, "RPBE": 2.15}, {"member": "stoichiometric", "r²SCAN": 2.97, "PBEsol": 3.08, "RPBE": 2.55}, {"member": "0.2 at.% more Al", "r²SCAN": 1.53, "PBEsol": 1.69, "RPBE": 1.24}], "agreement": {"margin": 0.05, "all methods": {"on_each_member's_sign": {"agree": 3, "disagree": 0}, "on_each_pair's_order": {"agree": 3, "disagree": 0}}, "PBEsol against r²SCAN": {"on_each_member's_sign": {"agree": 3, "disagree": 0}, "on_each_pair's_order": {"agree": 3, "disagree": 0}, "mean_difference": 0.0967, "mean_absolute_difference_as_percent_of_the_mean_size": 4.2, "mean_absolute_difference_in_changes_between_members_as_percent_of_their_mean_size": 9.7}, "RPBE against r²SCAN": {"on_each_member's_sign": {"agree": 3, "disagree": 0}, "on_each_pair's_order": {"agree": 3, "disagree": 0}, "mean_difference": -0.343, "mean_absolute_difference_as_percent_of_the_mean_size": 14.8, "mean_absolute_difference_in_changes_between_members_as_percent_of_their_mean_size": 9.0}}}, {"quantity": "the activation energy for carrying Sc through the bulk, in the direction where it's least, in eV", "methods_and_checks": ["Plane-wave DFT, on the structures of each member's meta-GGA, which began from a learned potential's search. PBEsol and RPBE are single points. An activation energy is the slope of the net transport's Arrhenius plot at 300 °C, with dilute defects in equilibrium, and includes their formation. In a compound a tracer's can be lower. This method missed its lab check. The main method differed from the measured values of 12 energies of vacancies' formation and migration by 12% on average; 5 elements' activation energies of self-diffusion by 3% on average; 5 elements' diffusion coefficients at high temperatures by a factor of 6.9 on average (all too low); 7 tracers' activation energies in compounds by 27% on average (5 too high); and 4 tracers' diffusion coefficients in compounds by a factor of 110 on average (all too low). Those are in Al, Co, Cu, Mo, MoSi2, Ni2Si, Ni3Al, NiAl, TiAl and W, and we found no firm value for Ru, Rh or Ir. Only the compounds' tracers were outside our limits. Compounds were taken as exactly stoichiometric, though a slight excess of one element can move their energies by more than these misses."], "members": [{"member": "0.2 at.% more Sc", "r²SCAN": 2.65, "PBEsol": 2.57, "RPBE": 2.29}, {"member": "stoichiometric", "r²SCAN": 2.3, "PBEsol": 2.37, "RPBE": 1.95}, {"member": "0.2 at.% more Al", "r²SCAN": 1.71, "PBEsol": 1.86, "RPBE": 1.42}], "agreement": {"margin": 0.05, "all methods": {"on_each_member's_sign": {"agree": 3, "disagree": 0}, "on_each_pair's_order": {"agree": 3, "disagree": 0}}, "PBEsol against r²SCAN": {"on_each_member's_sign": {"agree": 3, "disagree": 0}, "on_each_pair's_order": {"agree": 3, "disagree": 0}, "mean_difference": 0.0467, "mean_absolute_difference_as_percent_of_the_mean_size": 4.5, "mean_absolute_difference_in_changes_between_members_as_percent_of_their_mean_size": 24.5}, "RPBE against r²SCAN": {"on_each_member's_sign": {"agree": 3, "disagree": 0}, "on_each_pair's_order": {"agree": 3, "disagree": 0}, "mean_difference": -0.333, "mean_absolute_difference_as_percent_of_the_mean_size": 15.0, "mean_absolute_difference_in_changes_between_members_as_percent_of_their_mean_size": 7.4}}}, {"quantity": "the activation energy for carrying whole formula units through the bulk, in the direction where it's least, in eV", "methods_and_checks": ["Plane-wave DFT, on the structures of each member's meta-GGA, which began from a learned potential's search. PBEsol and RPBE are single points. An activation energy is the slope of the net transport's Arrhenius plot at 300 °C, with dilute defects in equilibrium, and includes their formation. In a compound a tracer's can be lower. This method missed its lab check. The main method differed from the measured values of 12 energies of vacancies' formation and migration by 12% on average; 5 elements' activation energies of self-diffusion by 3% on average; 5 elements' diffusion coefficients at high temperatures by a factor of 6.9 on average (all too low); 7 tracers' activation energies in compounds by 27% on average (5 too high); and 4 tracers' diffusion coefficients in compounds by a factor of 110 on average (all too low). Those are in Al, Co, Cu, Mo, MoSi2, Ni2Si, Ni3Al, NiAl, TiAl and W, and we found no firm value for Ru, Rh or Ir. Only the compounds' tracers were outside our limits. Compounds were taken as exactly stoichiometric, though a slight excess of one element can move their energies by more than these misses."], "members": [{"member": "0.2 at.% more Sc", "r²SCAN": 2.65, "PBEsol": 2.72, "RPBE": 2.22}, {"member": "stoichiometric", "r²SCAN": 2.97, "PBEsol": 3.08, "RPBE": 2.55}, {"member": "0.2 at.% more Al", "r²SCAN": 1.57, "PBEsol": 1.72, "RPBE": 1.28}], "agreement": {"margin": 0.05, "all methods": {"on_each_member's_sign": {"agree": 3, "disagree": 0}, "on_each_pair's_order": {"agree": 3, "disagree": 0}}, "PBEsol against r²SCAN": {"on_each_member's_sign": {"agree": 3, "disagree": 0}, "on_each_pair's_order": {"agree": 3, "disagree": 0}, "mean_difference": 0.11, "mean_absolute_difference_as_percent_of_the_mean_size": 4.6, "mean_absolute_difference_in_changes_between_members_as_percent_of_their_mean_size": 5.7}, "RPBE against r²SCAN": {"on_each_member's_sign": {"agree": 3, "disagree": 0}, "on_each_pair's_order": {"agree": 3, "disagree": 0}, "mean_difference": -0.38, "mean_absolute_difference_as_percent_of_the_mean_size": 15.9, "mean_absolute_difference_in_changes_between_members_as_percent_of_their_mean_size": 10.0}}}]}